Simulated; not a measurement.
{"property": "energy of a planar fault", "host": "Zn", "host_structure": "hcp", "fault": "coherent twin boundary on (1 0 -1 1)", "series": ["The coherent twin boundary on (1 0 -1 1) in hcp crystals", "Planar faults in hcp Zn"], "definition": "The energy is the excess over the perfect crystal, for each unit of the fault's area. The crystal is mirrored across the boundary. As it relaxed, its two sides moved 2.8 Å sideways from the ideal structure's.", "method": "r²SCAN, with plane waves and PAW, in a periodic cell of 36 atoms with no vacuum, and two boundaries in its 37 Å. The learned potential PET-MAD relaxed 25 shaken starts, of which 21 covered the two sides' translations, and 4 in cells doubled in the plane. r²SCAN relaxed the ideal structure, the potential's lowest and a shake of the best, with the atoms and the cell's third vector free. No atom was added or removed. The plane waves faded out smoothly about a cutoff of 360 eV, with Gaussian smearing of 0.2 eV, and energies are taken to zero width. It was relaxed on 16×8×1 (generalised) k-points, and its energy is on 31×15×3 (generalised). The DFT code's search for lower electronic states ran on each final structure, on the coarser mesh, and included magnetic ones. PBEsol, RPBE and LDA repeated it as single points on r²SCAN's structures, at 300, 300 and 300 eV. The structures were scaled by 0.995 for PBEsol, 1.032 for RPBE and 0.981 for LDA, which brings the pure host to that functional's own volume. There is no spin–orbit coupling, and no vibration or temperature. Neighbours are listed out to 3.18 Å, or to 1.22 times the nearest one's distance if that is more.", "known_errors": "Boundaries of this sort haven't been checked against measurements. Cells half as long again moved 14 faults' energies by 1.2 mJ/m² (0.5%) on average, and at most by 9 (2.5%). A search with about three times the starts changed none of 19 boundaries drawn at random. A metal's expansion is an estimate, corrected by the finer mesh's stress and a guessed stiffness, and can differ by 0.05 Å from its relaxed structure's.", "fault_energy_mJ_per_m2": {"r2SCAN": 198, "PBEsol": 218, "RPBE": 159, "LDA": 221}, "agreement": "The methods agree on the sign. They span 62, or 31% of their mean size.", "at_the_fault_r2SCAN": {"energy_for_each_cell_of_the_plane_meV": 174.1, "area_of_that_cell_ang2": 14.12, "on_the_coarser_mesh_mJ_per_m2": 185, "expansion_along_the_normal_ang": 0.09, "nearest_inequivalent_atoms": [{"element": "Zn", "height_ang": -5.15, "neighbours_ang": "4 Zn at 2.603, 2 Zn at 2.619, 1 Zn at 2.875, 2 Zn at 2.883, 1 Zn at 2.892, 2 Zn at 2.940", "bader_charge_e": 0.0}, {"element": "Zn", "height_ang": -4.81, "neighbours_ang": "4 Zn at 2.603, 2 Zn at 2.612, 2 Zn at 2.807, 2 Zn at 2.883, 1 Zn at 2.892, 1 Zn at 2.934", "bader_charge_e": 0.0}, {"element": "Zn", "height_ang": -3.13, "neighbours_ang": "2 Zn at 2.604, 2 Zn at 2.619, 1 Zn at 2.654, 2 Zn at 2.737, 2 Zn at 2.807, 1 Zn at 2.819, 2 Zn at 2.956", "bader_charge_e": 0.0}, {"element": "Zn", "height_ang": -2.76, "neighbours_ang": "2 Zn at 2.579, 2 Zn at 2.604, 2 Zn at 2.612, 2 Zn at 2.799, 1 Zn at 2.819, 1 Zn at 2.875, 2 Zn at 2.956", "bader_charge_e": -0.01}, {"element": "Zn", "height_ang": -0.98, "neighbours_ang": "2 Zn at 2.604, 2 Zn at 2.664, 2 Zn at 2.737, 2 Zn at 2.799, 2 Zn at 2.814, 1 Zn at 2.930", "bader_charge_e": 0.03}, {"element": "Zn", "height_ang": -0.89, "neighbours_ang": "2 Zn at 2.513, 2 Zn at 2.579, 2 Zn at 2.604, 1 Zn at 2.654, 2 Zn at 2.814, 1 Zn at 2.930", "bader_charge_e": -0.02}, {"element": "Zn", "height_ang": 1.26, "neighbours_ang": "2 Zn at 2.513, 2 Zn at 2.579, 2 Zn at 2.604, 1 Zn at 2.654, 2 Zn at 2.814, 1 Zn at 2.930", "bader_charge_e": -0.02}, {"element": "Zn", "height_ang": 1.35, "neighbours_ang": "2 Zn at 2.604, 2 Zn at 2.664, 2 Zn at 2.737, 2 Zn at 2.799, 2 Zn at 2.814, 1 Zn at 2.930", "bader_charge_e": 0.03}, {"element": "Zn", "height_ang": 3.13, "neighbours_ang": "2 Zn at 2.579, 2 Zn at 2.604, 2 Zn at 2.612, 2 Zn at 2.799, 1 Zn at 2.819, 1 Zn at 2.875, 2 Zn at 2.956", "bader_charge_e": -0.01}, {"element": "Zn", "height_ang": 3.5, "neighbours_ang": "2 Zn at 2.604, 2 Zn at 2.619, 1 Zn at 2.654, 2 Zn at 2.737, 2 Zn at 2.807, 1 Zn at 2.819, 2 Zn at 2.956", "bader_charge_e": 0.0}]}, "starts_on_the_coarser_mesh_r2SCAN": [{"start": "the ideal structure", "atoms": 36, "energy_mJ_per_m2": 232, "sideways_move_from_the_ideal_ang": 0.02}, {"start": "the potential's lowest", "atoms": 36, "energy_mJ_per_m2": 185, "sideways_move_from_the_ideal_ang": 2.84, "ended": "as the one given"}, {"start": "the potential's lowest", "atoms": 36, "energy_mJ_per_m2": 202, "sideways_move_from_the_ideal_ang": 1.44}, {"start": "a shake of the best", "atoms": 36, "energy_mJ_per_m2": 185, "sideways_move_from_the_ideal_ang": 2.84}], "perfect_crystal_r2SCAN": {"space_group": "P6_3/mmc (194)", "unstrained_cell_to_which_the_indices_refer": {"a_ang": 2.604, "b_ang": 2.604, "c_ang": 4.93, "alpha": 90.0, "beta": 90.0, "gamma": 120.0}, "bulk_modulus_at_fixed_shape_and_sites_GPa": 91, "atoms": [{"element": "Zn", "neighbours_ang": "6 Zn at 2.604, 6 Zn at 2.887", "bader_charge_e": 0.0}]}, "structure_r2SCAN": {"space_group": "Cmce (64)", "cell_ang": [[2.604, 0.0, 0.0], [1.302, 5.421, 0.0], [0.0, 0.0, 37.118]], "atoms_ang": ["Zn 1.290 1.460 0.804", "Zn 2.593 4.009 1.146", "Zn 2.593 0.478 2.842", "Zn 1.290 3.030 3.188", "Zn 2.593 4.920 4.884", "Zn 2.593 2.048 5.226", "Zn 1.290 4.038 6.955", "Zn 1.290 1.166 7.299", "Zn -0.012 3.001 8.977", "Zn 2.593 0.207 9.350", "Zn 2.593 4.420 11.220", "Zn 1.290 1.928 11.132", "Zn 1.290 4.420 13.369", "Zn 2.593 1.928 13.457", "Zn 1.290 0.207 15.239", "Zn 1.290 3.001 15.612", "Zn 2.593 1.166 17.290", "Zn 2.593 4.038 17.635", "Zn 1.290 2.048 19.363", "Zn 1.290 4.920 19.705", "Zn 2.593 3.030 21.401", "Zn 1.290 0.478 21.747", "Zn 1.290 4.009 23.443", "Zn 2.593 1.460 23.785", "Zn 2.593 4.892 25.514", "Zn 1.290 2.342 25.858", "Zn 2.593 0.507 27.536", "Zn 2.593 3.301 27.909", "Zn 3.895 4.509 29.779", "Zn 1.290 1.581 29.691", "Zn 2.593 4.509 31.928", "Zn 2.593 1.581 32.016", "Zn 1.290 3.301 33.798", "Zn 1.290 0.507 34.171", "Zn 2.593 2.342 35.849", "Zn 3.895 4.892 36.194"]}, "run_times": ["r²SCAN relaxation of the perfect crystal, in the DFT code (2 atoms): 13 s on 8 vCPUs (AMD EPYC).", "a search of a boundary's structures on the learned potential PET-MAD (36 atoms): 68 s on 16 vCPUs (AMD EPYC).", "r²SCAN relaxation of a fault, with single points of it and of the perfect crystal, in the DFT code (36 atoms): 1,267 s on 16 vCPUs (Intel Xeon).", "PBEsol search for the perfect crystal's volume, in the DFT code (2 atoms): 23 s on 8 vCPUs (Intel Xeon).", "PBEsol single points on r²SCAN's structures, in the DFT code (36 atoms): 325 s on 16 vCPUs (Intel Xeon).", "RPBE search for the perfect crystal's volume, in the DFT code (2 atoms): 33 s on 8 vCPUs (Intel Xeon).", "RPBE single points on r²SCAN's structures, in the DFT code (36 atoms): 205 s on 16 vCPUs (AMD EPYC).", "LDA search for the perfect crystal's volume, in the DFT code (2 atoms): 23 s on 8 vCPUs (Intel Xeon).", "LDA single points on r²SCAN's structures, in the DFT code (36 atoms): 203 s on 16 vCPUs (AMD EPYC)."]}